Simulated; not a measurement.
{"material": "Pm-3m Cu₃Au(100) on P2/c GdTaO₄(001)", "family": "metals on semiconductors and insulators", "design": {"substrate": "GdTaO4", "film": "Cu3Au", "fit": 1}, "method": "One abrupt interface between two stoichiometric slabs in vacuum, at 0 K, with the film strained to the substrate. Indices are on the axes of each space group's standard setting. Each crystal was relaxed beforehand in r²SCAN+rVV10 in VASP. The learned potential PET-MAD ranked its faces and endings, and with D3 chose the arrangement, and but for magnetic metals and some other magnets set the film's thinning and inner displacements and each slab's far face, which DFT holds as they are. r²SCAN+rVV10 in our DFT code (PAW, 480 eV, dipole correction) relaxed up to 6 Å on each side of the interface, and the same atoms of each slab alone, for up to three pairs of endings. The values are those of the pair with the highest work of separation less the cost of its two cuts, which is the potential's less what the bare slabs gain in DFT. Band edges are those of the unstrained bulk crystals in HSE06, plus any spin–orbit shift from r²SCAN in VASP, lined up by the atoms' potentials in each slab's middle, and followed to the interface along any field there.", "check_against_measurements": {"summary": "The barriers were compared with published measurements on 249 pairs, whatever face was measured and with a pair's two barriers related by its measured gap, and were 0.45 eV off for electrons and 0.53 for holes (root mean square), with the largest misses on wide gaps. Their differences between two substrates under one metal beat predicting none, though for electrons only narrowly without the gaps of over 5 eV, but those between two metals on one substrate didn't: they were 0.44 eV off against 0.38, though 70% of those measured at 0.2 eV or more had the right sign. The works were compared with those of 62 pairs, mostly from liquid drops on ceramics or glass and then raised by 28% (the median by which the solid metals' calculated surface energies exceed their liquids' measured surface tensions), and were 0.76 J/m² too high on average, most of all on nitrides, SiC and diamond, and their differences were worse than predicting none (1.04 against 0.54 J/m²). The dipole is unchecked. Where two metals' barriers were calculated to differ by 0.65 eV or more, the measured difference was typically a third of that, so a ranking of metals is the calculation's, and may not hold in real contacts. The 25 electron barriers that were calculated at 0.6 eV or less, with 1.5 eV or more for holes, were 0.5 eV too low on average. About a fifth of the library was added after this comparison: most of its magnets, ordered alloys and semimetals, every crystal of over 24 atoms, and those with Pr, Nd or a noble gas. Eleven electron barriers with those metals, seven of them Cr's, were then 0.77 eV off, or 0.43 without Cr on BN, which was 2.2 eV too low. Three more were stopped unfinished.", "properties": {"electron barrier": {"bar": "missed, with an error in a change of substrate of 0.63 eV, against a bar of 0.40 and 1.31 for predicting no change", "least_change_taken_as_resolved": "0.65 eV"}, "hole barrier": {"bar": "missed, with an error in a change of substrate of 0.80 eV, against a bar of 0.40 and 1.71 for predicting no change", "least_change_taken_as_resolved": "0.8 eV"}}, "failed": {"a barrier's change between two metals on one substrate": "an error of 0.44 eV, against a bar of 0.40 and 0.38 for predicting no change", "work of separation": "an error in a change of 1.04 J/m², against a bar of 0.45 and 0.54 for predicting no change"}}, "known_limit": "Against measurements of liquid metals on crystals with a gap, this method's works of separation did worse than predicting no change. They are those of ideal, clean faces, and can be many times the measured ones, above all on diamond, SiC and nitrides. Where our DFT code holds a lanthanide's 4f shell in the core, it uses pslibrary's PAW files with an added f projector. That projector was set by agreement with VASP, so a repeat in VASP isn't wholly independent.", "warnings": ["The 4f electrons of Gd are held in the core, as for a trivalent atom, by pslibrary's PAW files with an added f projector that was set by agreement with VASP.", "Nothing tests how far the two crystals would react in time, or whether this interface could be grown. Other faces, endings or oxygen contents can give very different values."], "caution": "Some of these results are doubtful; see the notes after them.", "substrate": {"formula": "GdTaO4", "space_group": "P2/c", "lattice_lengths_A": [5.141, 5.462, 5.326], "face": "(001)", "cells_in_the_ending": 1, "outer_planes_before_relaxing": "O, O at 0.5 Å, GdTa at 1.3 Å, O at 2.1 Å (the cut goes through a plane of O₂, and leaves it partly filled, with O)", "on_the_relaxed_bare_face": "each element's outermost atom lies at a depth of 0.0 Å for O, 1.1 Å for Gd and 1.1 Å for Ta", "hse06_gap_eV": 5.6, "r2scan_rvv10_gap_without_spin_orbit_coupling_eV": 4.54, "spin_orbit_coupling_included": true, "bare_ionisation_energy_eV": 8.46, "bare_electron_affinity_eV": 2.85}, "film": {"formula": "Cu3Au", "space_group": "Pm-3m", "lattice_lengths_A": [3.726, 3.726, 3.726], "face": "(100)", "cells_in_the_ending": 1, "outer_planes_before_relaxing": "Cu₂, CuAu at 1.9 Å", "on_the_relaxed_bare_face": "each element's outermost atom lies at a depth of 0.0 Å for Cu and 1.8 Å for Au", "note": "The lattice lengths are the unstrained crystal's, and the bare levels the strained film's.", "bare_work_function_eV": 4.5}, "fit": "2 cells of Cu₃Au(100) on 1 of GdTaO₄(001), with [01-1] along [100], in 28.1 Å² and 74 atoms; the film is strained by +3.6% and −2.4% in the plane and −0.9% along its normal", "values": {"electron_barrier_eV": 1.08, "hole_barrier_eV": 4.52, "work_of_separation_J_per_m2": 1.12, "shortest_distance_across_A": 2.01, "interface_dipole_eV": 0.57}, "standard_errors": {}, "definitions": {"electron_barrier_eV": "The substrate's conduction edge less the Fermi level.", "hole_barrier_eV": "The Fermi level less the substrate's valence edge.", "work_of_separation_J_per_m2": "The energy to part the interface into two relaxed slabs, with the film still strained.", "shortest_distance_across_A": "The shortest distance between an atom of the substrate and one of the film.", "interface_dipole_eV": "How far joining raises the film's levels against the substrate's, from where a common vacuum level puts them."}, "search": ["the learned potential PET-MAD, with D3's dispersion, relaxed 32 placings of 2 pairs of endings, and has a work of separation of 1.38 J/m² for this one", "GdTaO₄ ends, before relaxing and in one cell of its face, in O, O at 0.5 Å, GdTa at 1.3 Å, O at 2.1 Å (the cut goes through a plane of O₂, and leaves it partly filled, with O)", "Cu₃Au ends, before relaxing and in one cell of its face, in Cu₂, CuAu at 1.9 Å", "the potential has no spin, and was given Y in place of Gd"], "other_endings": ["in the same DFT with Cu₃Au ending in CuAu, Cu₂ at 1.9 Å, which ranks 0.06 J/m² behind: electron barrier 1.57 eV, hole barrier 4.03 eV, dipole +0.45 eV and work of separation 1.06 J/m², with a bare work function of 4.87 eV for Cu₃Au and Cu–O nearest across (its joined cell's furthest atom, of O, moved 0.74 Å)"], "bonding": "shortest distance across 2.01 Å (Cu–O, the film's atom first); contacts within 1.17 times their covalent radii and 0.7 Å of both atoms' shortest: Cu–O 10.7 per nm² at 2.01–2.14 Å, Cu–Gd 3.6 per nm² at 3.20 Å", "structure": {"cell_A": [[5.141, 0.0, 0.0], [0.0, 5.462, 0.0], [0.0, 0.0, 46.08]], "symbols": "O O Gd Ta O O O O Gd Ta O O O O Gd Ta O O O O Gd Ta O O O O Gd Ta O O O O Gd Ta O O O O Gd Ta O O Cu Au Cu Cu Cu Au Cu Cu Cu Au Cu Cu Cu Au Cu Cu Cu Au Cu Cu Cu Au Cu Cu Cu Au Cu Cu Cu Au Cu Cu", "substrate_atoms": 42, "positions_from_the_learned_potential_A": [[0.25, 2.74, 6.83], [3.38, 5.14, 7.01], [1.88, 1.29, 7.93], [4.48, 3.94, 7.87], [0.67, 5.08, 8.62], [3.16, 2.97, 8.96], [0.49, 2.45, 9.43], [3.1, 0.41, 9.69], [1.69, 4.16, 10.51], [4.28, 1.62, 10.52], [0.29, 0.4, 11.32], [2.93, 2.41, 11.73], [0.17, 3.02, 11.94], [2.78, 5.01, 12.36], [1.39, 1.28, 13.14], [3.96, 3.79, 13.14], [0.0, 5.01, 13.92], [2.63, 3.07, 14.42], [4.99, 2.39, 14.51], [2.47, 0.46, 15.0], [1.08, 4.18, 15.79], [3.65, 1.68, 15.79], [4.84, 0.46, 16.57], [2.32, 2.39, 17.06], [4.68, 3.07, 17.15], [2.16, 5.01, 17.65], [0.77, 1.28, 18.43], [3.34, 3.79, 18.43], [4.53, 5.01, 19.21], [2.01, 3.01, 19.68], [4.4, 2.4, 19.87], [1.87, 0.4, 20.29], [0.48, 4.16, 21.03], [3.04, 1.62, 21.05], [4.2, 0.4, 21.9], [1.74, 2.47, 22.23], [4.2, 3.0, 22.6], [1.5, 5.03, 22.97], [0.29, 1.28, 23.68], [2.84, 3.91, 23.64], [3.92, 5.19, 24.48], [2.07, 2.67, 24.81], [4.75, 1.19, 39.11], [4.75, 3.92, 39.25], [0.9, 2.56, 37.41], [3.47, 2.55, 37.41], [4.75, 1.19, 35.58], [4.75, 3.92, 35.57], [0.89, 2.56, 33.74], [3.46, 2.56, 33.74], [4.75, 1.19, 31.89], [4.75, 3.92, 31.89], [0.89, 2.56, 30.06], [3.46, 2.57, 30.08], [4.76, 1.21, 28.22], [4.73, 3.9, 28.19], [0.8, 2.47, 26.4], [3.48, 2.52, 26.34], [2.18, 3.92, 39.11], [2.18, 1.19, 39.25], [3.47, 5.29, 37.41], [0.9, 5.29, 37.41], [2.18, 3.92, 35.58], [2.18, 1.19, 35.57], [3.46, 5.29, 33.74], [0.89, 5.29, 33.74], [2.18, 3.92, 31.89], [2.18, 1.19, 31.89], [3.48, 5.28, 30.06], [0.88, 5.28, 30.06], [2.17, 3.93, 28.23], [2.21, 1.21, 28.25], [3.48, 5.37, 26.39], [0.92, 5.31, 26.5]], "relaxed_positions_A": [[0.25, 2.74, 6.83], [3.38, 5.14, 7.01], [1.88, 1.29, 7.93], [4.48, 3.94, 7.87], [0.67, 5.08, 8.62], [3.16, 2.97, 8.96], [0.49, 2.45, 9.43], [3.1, 0.41, 9.69], [1.69, 4.16, 10.51], [4.28, 1.62, 10.52], [0.29, 0.4, 11.32], [2.93, 2.41, 11.73], [0.17, 3.02, 11.94], [2.78, 5.01, 12.36], [1.39, 1.28, 13.14], [3.96, 3.79, 13.14], [0.0, 5.01, 13.92], [2.63, 3.07, 14.42], [4.99, 2.39, 14.51], [2.47, 0.46, 15.0], [1.08, 4.18, 15.79], [3.65, 1.68, 15.79], [4.84, 0.46, 16.57], [2.32, 2.39, 17.06], [4.68, 3.07, 17.15], [2.16, 5.01, 17.65], [0.77, 1.28, 18.43], [3.34, 3.79, 18.43], [4.53, 5.01, 19.21], [2.01, 3.04, 19.66], [4.38, 2.4, 19.85], [1.88, 0.42, 20.29], [0.47, 4.16, 21.08], [3.04, 1.64, 21.08], [4.18, 0.41, 21.92], [1.73, 2.47, 22.22], [4.17, 3.0, 22.59], [1.48, 5.03, 23.0], [0.29, 1.29, 23.78], [2.83, 3.9, 23.68], [3.92, 5.15, 24.51], [2.07, 2.63, 24.82], [4.72, 1.15, 39.2], [4.72, 3.88, 39.35], [0.87, 2.52, 37.5], [3.43, 2.51, 37.5], [4.72, 1.15, 35.67], [4.72, 3.88, 35.66], [0.86, 2.51, 33.83], [3.43, 2.51, 33.83], [4.72, 1.15, 31.99], [4.72, 3.88, 31.99], [0.87, 2.53, 30.13], [3.43, 2.53, 30.16], [4.73, 1.18, 28.3], [4.69, 3.89, 28.28], [0.8, 2.47, 26.5], [3.48, 2.48, 26.43], [2.15, 3.88, 39.2], [2.15, 1.15, 39.35], [3.44, 5.25, 37.5], [0.86, 5.24, 37.5], [2.15, 3.88, 35.67], [2.15, 1.15, 35.66], [3.43, 5.24, 33.83], [0.86, 5.24, 33.83], [2.15, 3.88, 31.99], [2.15, 1.15, 31.99], [3.44, 5.24, 30.14], [0.85, 5.25, 30.14], [2.14, 3.9, 28.28], [2.17, 1.18, 28.32], [3.44, 5.35, 26.45], [0.87, 5.3, 26.58]], "largest_force_eV_per_A": 0.061}, "notes_on_the_results": {"warnings": ["GdTaO₄'s bare levels, and so the dipole, are those of its partly filled plane, and may be far from a real surface's. So may the line-up, where the crystals hardly bond."]}, "run_times": ["structure search with the learned potential PET-MAD and D3 (74 atoms): 154 s on 16 vCPUs (AMD EPYC).", "r²SCAN+rVV10 potentials and edges of a bulk crystal in our DFT code (12 atoms): 5 s on 16 vCPUs (AMD EPYC).", "HSE06 band edges of a bulk crystal in our DFT code (12 atoms): 31 s on 16 vCPUs (AMD EPYC).", "r²SCAN+rVV10 relaxation of a slab in our DFT code, 3 runs (42 to 74 atoms): 134 to 1,978 s each on 16 vCPUs (AMD EPYC).", "r²SCAN+rVV10 single point of a slab in our DFT code, 3 runs (42 to 74 atoms): 61 to 636 s each on 16 vCPUs (AMD EPYC, Intel Xeon).", "r²SCAN+rVV10 relaxation of a slab in our DFT code, 2 runs (32 atoms): 37 to 44 s each on 16 vCPUs (AMD EPYC, Intel Xeon).", "r²SCAN+rVV10 single point of a slab in our DFT code, 2 runs (32 atoms): 30 to 41 s each on 16 vCPUs (AMD EPYC, Intel Xeon)."]}